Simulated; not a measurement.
{"formula": "YSiTe3", "space_group": "P-31m", "property": "phonon spectrum", "method": {"name": "harmonic phonons by finite displacements in r²SCAN+rVV10", "program": "The DFT code for the forces and phonopy 4.13 for the interpolation, with our own scripts for the force constants and sums", "known_error": "In our tests of r²SCAN on insulators without moments, the highest optical frequency at Γ, without any longitudinal shift, was typically 1.3% from the measured one (91 crystals) and the entropy at 298 K 1.2% (62), with nine in ten within about 6 and 4%, but one soft polar mode was 30% too low."}, "notes": ["The force constants are from frozen waves at 4 distinct wavevectors, on a superlattice that is at least 14 Å across.", "The LO–TO splitting is from Born charges and ε∞ found by perturbation theory with r²SCAN.", "The sums over the modes are given whether or not the crystal survives to each temperature, and leave out anharmonicity and thermal expansion.", "An instability between the calculated wavevectors could be missed, as could a weak one to a uniform strain.", "The Debye temperature is that of a Debye spectrum with the same mean frequency, and can lie far from the usual one, which rests on the sound waves.", "The dispersion's lines are in the reciprocal axes of the conventional cell, and run from Γ up to the wave that doubles the primitive cell. A point with * is interpolated, which is least sure for the lowest branches, and can make a real mode imaginary. At ζ = 0 the longitudinal modes have their shift for that direction.", "The values leave out spin–orbit coupling.", "The remaining notes are on the crystal's structure and ground state.", "Without spin–orbit coupling, a narrow gap in r²SCAN+rVV10 of a compound of Sb, Te, Hg or Tl can be too wide as well as too narrow.", "With spin–orbit coupling a gap in r²SCAN+rVV10 is usually too narrow, so it needn't be nearer the real one than the gap without."], "caution": "The crystal's structure or ground state is in some doubt; see the notes after the results.", "values": {"has_imaginary_modes": false, "highest_frequency_cm-1": 507, "optical_frequencies_at_gamma_cm-1": [37, 70, 70, 76, 76, 83, 83, 89, 95, 103, 103, 110, 110, 112, 141, 141, 143, 144, 162, 162, 182, 240, 348, 348, 348, 348, 507], "frequencies_at_zone_boundary_cm-1": {"A": [19, 19, 35, 42, 73, 73, 78, 78, 83, 83, 93, 94, 100, 100, 105, 105, 106, 141, 141, 143, 143, 163, 163, 185, 245, 347, 347, 348, 348, 504], "M": [36, 39, 56, 56, 60, 64, 67, 72, 78, 88, 90, 91, 98, 99, 107, 111, 113, 137, 139, 144, 157, 161, 171, 178, 233, 350, 356, 357, 364, 505], "L": [36, 41, 52, 58, 59, 59, 65, 68, 82, 87, 93, 94, 96, 100, 105, 113, 116, 138, 139, 143, 158, 163, 170, 171, 237, 354, 355, 357, 359, 506]}, "dispersion_cm-1": {"(ζ, 0, 0)": {"ζ = 0": [0, 0, 0, 37, 70, 70, 76, 76, 83, 83, 89, 95, 103, 103, 110, 110, 112, 141, 143, 145, 162, 162, 168, 182, 240, 348, 348, 348, 361, 507], "ζ = 1/4*": [17, 31, 41, 44, 67, 70, 71, 73, 79, 85, 92, 96, 99, 104, 106, 107, 111, 139, 142, 150, 152, 166, 174, 175, 236, 349, 352, 353, 363, 506], "ζ = 1/2": [36, 39, 56, 56, 60, 64, 67, 72, 78, 88, 90, 91, 98, 99, 107, 111, 113, 137, 139, 144, 157, 161, 171, 178, 233, 350, 356, 357, 364, 505]}, "(ζ, ζ, 0)": {"ζ = 0": [0, 0, 0, 37, 70, 70, 76, 76, 83, 83, 89, 95, 103, 103, 110, 110, 112, 141, 143, 145, 162, 162, 168, 182, 240, 348, 348, 348, 361, 507], "ζ = 1/3*": [44, 44, 44, 58, 58, 60, 73, 73, 85, 85, 88, 88, 97, 97, 112, 112, 121, 131, 137, 149, 149, 164, 164, 183, 233, 354, 354, 361, 361, 505], "ζ = 1/2": [36, 39, 56, 56, 60, 64, 67, 72, 78, 88, 90, 91, 98, 99, 107, 111, 113, 137, 139, 144, 157, 161, 171, 178, 233, 350, 356, 357, 364, 505]}, "(0, 0, ζ)": {"ζ = 0": [0, 0, 0, 37, 70, 70, 76, 76, 83, 83, 89, 95, 103, 103, 110, 110, 112, 141, 141, 143, 145, 162, 162, 184, 243, 348, 348, 348, 348, 507], "ζ = 1/4*": [14, 14, 24, 40, 72, 72, 77, 77, 82, 82, 91, 94, 102, 102, 108, 108, 109, 141, 141, 143, 144, 162, 162, 185, 244, 348, 348, 348, 348, 506], "ζ = 1/2": [19, 19, 35, 42, 73, 73, 78, 78, 83, 83, 93, 94, 100, 100, 105, 105, 106, 141, 141, 143, 143, 163, 163, 185, 245, 347, 347, 348, 348, 504]}}, "density_of_states": {"bin_width_cm-1": 40, "percent_of_modes": [6, 22, 28, 14, 10, 3, 0, 0, 12, 2, 0, 0, 3]}, "mean_frequency_cm-1": 152, "mean_frequency_by_element_cm-1": {"Y": 132, "Si": 331, "Te": 99}, "debye_temperature_of_the_mean_frequency_K": 292, "widest_gap_cm-1": 140, "branch_groups": [{"branches": 17, "range_cm-1": [0, 123], "kinetic_energy_percent": {"Te": 86}}, {"branches": 7, "range_cm-1": [131, 185], "kinetic_energy_percent": {"Y": 61, "Te": 39}}, {"branches": 1, "range_cm-1": [233, 245], "kinetic_energy_percent": {"Si": 71, "Te": 23}}, {"branches": 4, "range_cm-1": [347, 364], "kinetic_energy_percent": {"Si": 89, "Te": 11}}, {"branches": 1, "range_cm-1": [504, 507], "kinetic_energy_percent": {"Si": 99}}], "zero_point_energy_meV_per_atom": 28.3, "vibrational_free_energy_meV_per_atom": {"50 K": 27, "100 K": 21, "200 K": -5, "298 K": -41, "600 K": -194, "1000 K": -457}, "vibrational_entropy_J_per_K_mol_atoms": {"50 K": 7.0, "100 K": 16.9, "200 K": 30.7, "298 K": 39.8, "600 K": 56.6, "1000 K": 69.2}, "isochoric_heat_capacity_J_per_K_mol_atoms": {"50 K": 10.9, "100 K": 17.5, "200 K": 21.9, "298 K": 23.4, "600 K": 24.5, "1000 K": 24.8}, "isochoric_specific_heat_at_298_K_J_per_g_K": 0.234, "mean_on_site_force_constant_N_per_m": {"Y": 105, "Si": 206, "Te": 97}, "rms_displacement_along_one_axis_at_298_K_Å": {"Y": 0.119, "Si": 0.113, "Te": 0.119}, "rms_displacement_along_one_axis_at_0_K_Å": {"Y": 0.044, "Si": 0.051, "Te": 0.042}, "rms_displacement_by_axis_at_298_K_Å": {"Y": {"c": 0.143, "perpendicular to c": 0.105}, "Si": {"c": 0.123, "perpendicular to c": 0.108}, "Te": {"c": 0.128, "perpendicular to c": 0.114}}}, "structure": {"cell": {"a": 7.253, "c": 7.291}, "sites": [["Y", "2c", "1/3", "2/3", 0], ["Si", "2e", 0, 0, 0.1581], ["Te", "6k", 0.3307, 0, 0.2649]], "relaxed_in": "r²SCAN+rVV10", "starting_structure": "a guess, made by putting other elements into another crystal's structure, and relaxing or resizing it with learned potentials"}, "ground_state": {"method": "r²SCAN+rVV10", "program": "dft", "energy_above_hull_meV_per_atom": 7, "magnetic_order": "none"}, "notes_on_the_results": {"notes": ["The optical frequencies at Γ are without the shift of the longitudinal modes, which takes none above the highest.", "The zone's boundary is listed only where a wave doubles the cell. The softest mode there has 76% of its kinetic energy on Te and 18% on Y, and moves the atoms mostly perpendicular to c.", "The remaining notes are on the crystal's structure and ground state.", "The crystal lies 7 meV per atom above another structure of this formula, one from our own calculations in space group P-1."]}, "run_times": {"this_property": ["r²SCAN+rVV10 single point (10 atoms, 96 k-points): 18 s on 4 vCPUs (AMD EPYC).", "r²SCAN+rVV10 single point, 30 runs: from 13 s (10 atoms, 96 k-points) to 32 s (20 atoms, 48 k-points) on 16 vCPUs (AMD EPYC), summing to 12 min.", "r²SCAN DFPT permittivity and Born charges with their ground state (10 atoms, 81 k-points, 375-point k-mesh for the density and further k-points of its own for the field's response): 77 s on 16 vCPUs (AMD EPYC).", "phonopy, phonon spectrum and thermal properties from given force constants (10 atoms): 2 s on 4 vCPUs (Intel Xeon).", "phonopy, phonon density of states from given force constants (10 atoms): 2 s on 4 vCPUs (Intel Xeon).", "phonopy, phonon dispersion from given force constants (10 atoms): 2 s on 4 vCPUs (Intel Xeon).", "Together these used 3.6 vCPU-hours."]}}